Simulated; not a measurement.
{"formula": "AcAg2O4", "space_group": "C2/c", "property": "band gap", "method": {"name": "HSE06, without phonons or spin–orbit coupling, but for the values that name the coupling", "program": "dft", "known_error": "We have no test on such magnets, and in our tests on 44 magnetic insulators of 3d metals HSE06 missed the measured gap by 0.7 eV on average."}, "notes": ["That is with the moments along c, and is only an estimate, since a magnet's band edges may be other states in the two methods.", "Coordinates of k are in the reciprocal axes of the conventional cell.", "The remaining notes are on the crystal's structure and ground state.", "r²SCAN can choose the wrong magnetic order, or give one to a crystal that really has none."], "values": {"band_gap_eV": 1.55, "gap_type": "indirect", "valence_top_at": "Γ", "conduction_bottom_at": "zone-boundary point k = (0, 1, 0)", "least_direct_gap_eV": 1.68, "least_direct_gap_at": "zone-boundary point k = (0, 1, 0)", "band_gap_with_spin_orbit_eV": 1.49, "sizes_of_the_largest_moments_within_atomic_spheres_μB": {"Ag": 0.46, "O": 0.13}}, "structure": {"cell": {"a": 8.664, "b": 10.515, "c": 6.174, "beta": 133.64}, "sites": [["Ag", "4a", 0, 0, 0], ["Ag", "4c", 0.25, 0.25, 0], ["Ac", "4e", 0, 0.3756, 0.25], ["O", "8f", 0.1563, 0.1795, 0.1974], ["O", "8f", 0.2081, 0.4239, 0.093]], "relaxed_in": "r²SCAN", "starting_structure": "a guess, made by putting other elements into another crystal's structure, and relaxing or resizing it with learned potentials"}, "ground_state": {"method": "r²SCAN", "program": "dft", "energy_above_hull_meV_per_atom": 0, "band_gap_eV": 0.49, "band_gap_with_spin_orbit_eV": 0.43, "magnetic_order": "antiferromagnetic"}, "notes_on_the_results": {"notes": ["The gap with spin–orbit coupling is HSE06's, less the 0.06 eV that the coupling takes from the gap in r²SCAN on this structure."]}, "run_times": {"this_property": ["HSE06 single point with band energies (14 atoms, 32 k-points, bands at 5 k-points, spin-polarised): 60 s on 32 vCPUs (Intel Xeon)."]}}